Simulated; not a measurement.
{"formula": "TeAt3", "space_group": "C2/m", "property": "Bader charges", "method": {"name": "r²SCAN+rVV10, with Bader's analysis of the density", "program": "our DFT code", "known_error": "In our tests on over 100 crystals, our DFT code's and VASP's mean charges of an element differed by 0.01 e in the median, and by about 0.3 e at most, in perchlorates, where our DFT code's match a calculation with all the electrons."}, "notes": ["Sites are numbered by element in the order of the structure's list, and are given only where an element's atoms differ by 0.05 e or more.", "A Bader charge is not an oxidation state: in a salt it's usually smaller, and in an alloy it also counts how the atoms share the space.", "Our own script averages the atoms' charges, and gives any maximum of the density on a bond between two like atoms of a non-metal or metalloid to those atoms.", "The values leave out spin–orbit coupling.", "The remaining notes are on the crystal's structure and ground state.", "Nearly all the compounds of At from which the hull is built are copies of like elements' compounds, so a missing competing phase is likelier than usual.", "Spin–orbit coupling, left out unless a result names it, is strong in At. In our r²SCAN tests it raised four astatides' formation energies by 0.2 eV per At atom, lowered KAtF₄'s by as much, and narrowed the astatides' gaps by up to 0.9 eV.", "The ground state's two gaps alone don't show whether spin–orbit coupling has inverted the bands.", "Without spin–orbit coupling, a narrow gap in r²SCAN+rVV10 of a compound of Sb, Te, Hg or Tl can be too wide as well as too narrow.", "With spin–orbit coupling a gap in r²SCAN+rVV10 is usually too narrow, unless the bands are inverted, so it needn't be nearer the real one than the gap without."], "values": {"mean_charges_e": {"Te": 0.15, "At": -0.05}, "charges_of_unlike_sites_e": {"At1": -0.19, "At2": 0.02}, "mean_basin_volumes_Å3": {"Te": 34.2, "At": 48.3}}, "structure": {"cell": {"a": 16.142, "b": 10.073, "c": 4.632, "beta": 99.56}, "sites": [["Te", "4i", 0.0857, 0, 0.1295], ["At", "4i", 0.3111, 0, 0.4806], ["At", "8j", 0.1254, 0.2386, 0.8135]], "relaxed_in": "r²SCAN+rVV10", "starting_structure": "a guess, made by putting other elements into another crystal's structure, with its cell estimated from like compounds, by learned potentials and a fit to DFT's volumes"}, "ground_state": {"method": "r²SCAN+rVV10", "program": "our DFT code", "energy_above_hull_meV_per_atom": 0, "magnetic_order": "none"}, "notes_on_the_results": {"notes": ["The basins leave out 4% of the cell, where the density is under 0.001 electrons per bohr³.", "The remaining notes are on the crystal's structure and ground state.", "The crystal's relaxation began in space group Cm with 8 atoms in the primitive cell, and ended within 0.03 Å of the higher symmetry of space group C2/m."]}, "run_times": {"this_property": ["Our DFT code, r²SCAN+rVV10 single point with Bader charges (8 atoms, 112 k-points): 32 s on 4 vCPUs (AMD EPYC)."]}}